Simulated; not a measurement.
{"property": "ideal tensile strength", "host": "TiSi2", "host_structure": "C54", "load": "tension along [1 1 0]", "series": ["Ideal strengths of C54 TiSi2", "The ideal strength of C54 crystals in tension along [1 1 0]"], "definition": "The crystal is stretched along [1 1 0], which is z, with its atoms and the other five stresses relaxed. The x axis is along [0 0 1]. The ideal strength is the first peak of the true stress against the engineering strain, along a path that keeps the cell's periodicity and the symmetry that the load leaves. It is an upper bound for a crystal with no defects, and real ones usually fail far below it.", "method": "r²SCAN, PBEsol and RPBE each relaxed the crystal and followed its own path, in VASP 6.6.1 (a patched build), in a cell of 6 atoms with 1,000 k-points and Methfessel–Paxton smearing of 0.2 eV. All values are from plane waves to 600 eV and the PAW datasets Ti_sv_GW and Si. Stresses were corrected for the basis's Pulay stress. An optimiser of ours relaxed whatever the load's symmetry leaves free, until what was left should change the stress by about 1% or 0.02 GPa, though a point, even the peak, can be some 6% high where the crystal is about to give way. The highest point was then nudged, within that symmetry, and relaxed again more tightly. A fall of under 2% or 0.12 GPa isn't counted as a peak. The peak is the highest calculated point, so its strain can be off by half a step, and its stress can be about 2% low. The runs had no spin, and at the highest stress a start from parallel moments found no lower state. r²SCAN's path was tested near its highest stress, and further back if it was unstable there. The test took the phonons by finite displacements (Phonopy), at the 6 wavevectors of a supercell of 36 atoms with 96 k-points, and long waves in every direction from the elastic constants under that stress. It misses instabilities at other wavevectors, and any that has healed by that strain. Wavevectors are in the conventional cell's reciprocal vectors. There is no spin–orbit coupling, zero-point motion or temperature.", "known_errors": "On the cases calculated so far, the main method missed its check against published measurements, most of them taken from abstracts or at second hand: the limit in tension should be at least the strength of the best whiskers, nanowires and sheets, and was 2.4 times that at the median of 31 axes. But it was over 10% below in 5, mostly fcc metals along [1 1 0], whose measurements are themselves doubtful. Over all, the order was right in 84% of the pairs whose measurements differ by over 30%. In a sample of cases, a finer k-mesh with less smearing moved most peaks by under 1%, but several metals' by up to 7%. Where a curve pauses, the mesh can also decide whether that pause counts as the first peak, and so change the value severalfold. Single points in a second code, our DFT code, on the same structures gave most peak stresses within 2%, and all over 1 GPa within 6%. A metal's first slope is less certain than its peak. ", "peak_stress_GPa": {"r2SCAN": 23.0, "PBEsol": 26.4, "RPBE": 21.4}, "agreement": "The methods span 5 GPa, or 21% of their mean size.", "strain_at_the_peak_percent": {"r2SCAN": 14.6, "PBEsol": 19.7, "RPBE": 15.8}, "how_the_path_ends": {"r2SCAN, PBEsol and RPBE": "The stress passes through a smooth peak."}, "earlier_instability": "In r²SCAN no tested phonon or long wave is clearly unstable at a strain of 12.5%, where the stress is 97% of its highest.", "peak_stress_over_modulus_under_this_load_r2SCAN": 0.078, "unstrained_crystal": {"space_group": "Fddd (70)", "conventional_cell_to_which_the_indices_refer": {"r2SCAN": {"a_ang": 8.234, "b_ang": 4.782, "c_ang": 8.514}, "PBEsol": {"a_ang": 8.185, "b_ang": 4.764, "c_ang": 8.499}, "RPBE": {"a_ang": 8.318, "b_ang": 4.834, "c_ang": 8.601}}, "modulus_under_this_load_from_the_elastic_constants_r2SCAN_GPa": 296, "the_same_from_a_parabola_through_the_path's_first_three_points_r2SCAN_GPa": 296, "structure_r2SCAN": {"cell_ang": [[-4.257, 2.067, 3.56], [-4.257, -2.067, 1.201], [0.0, 0.0, 4.761]], "atoms_ang": ["Ti 0.000 0.000 0.000", "Ti -6.386 0.000 7.141", "Si -4.257 -0.672 3.603", "Si -4.257 0.672 5.919", "Si -2.129 0.672 3.538", "Si -2.129 -0.672 1.223"]}}, "path_r2SCAN": {"columns": ["strain_percent", "stress_GPa", "energy_meV_per_atom", "volume_change_percent", "strain_along_x_percent", "strain_along_y_percent", "the_Si–Si_bond_that_stretches_most_ang"], "rows": ["0.0 | 0.01 | 0.0 | 0.0 | 0.0 | 0.0 | 2.791", "1.0 | 2.88 | 1.3 | 0.8 | -0.1 | -0.1 | 2.816", "2.5 | 6.85 | 7.7 | 2.0 | -0.1 | -0.3 | 2.855", "5.0 | 12.5 | 29.0 | 4.2 | -0.3 | -0.5 | 2.921", "7.5 | 16.9 | 61.1 | 6.3 | -0.5 | -0.7 | 2.99", "10.0 | 20.1 | 101.2 | 8.3 | -0.8 | -0.8 | 3.059", "12.5 | 22.2 | 146.7 | 10.3 | -1.1 | -0.9 | 3.132", "14.0 | 22.9 | 176.7 | 11.6 | -1.1 | -1.1 | 3.199", "14.6 | 23.0 | 188.1 | 12.0 | -1.0 | -1.2 | 3.236", "15.0 | 22.8 | 195.3 | 12.3 | -1.0 | -1.4 | 3.27", "15.3 | 22.8 | 201.3 | 12.6 | -1.0 | -1.4 | 3.283", "15.6 | 22.0 | 207.2 | 12.8 | -0.8 | -1.6 | 3.344", "16.2 | 21.2 | 218.9 | 13.5 | -0.7 | -1.7 | 3.403", "17.5 | 11.6 | 233.2 | 16.6 | -1.3 | 0.6 | 3.578"]}, "tests_of_stability_r2SCAN": {"columns": ["strain_percent", "lowest_phonon", "stiffness_of_the_softest_long_wave_GPa"], "rows": ["12.5 | 2.44 THz at Γ | 50.9"]}, "path_PBEsol_strain_percent_and_stress_GPa": "0.0 0.0; 1.0 2.94; 2.5 7.03; 5.0 12.9; 7.5 17.6; 10.0 21.1; 12.5 23.6; 15.0 25.3; 17.5 26.2; 18.8 26.2; 19.4 26.3; 19.7 26.4; 20.0 26.1; 21.2 17.2; 22.5 26.5; 25.0 26.4", "path_RPBE_strain_percent_and_stress_GPa": "0.0 0.0; 1.0 2.6; 2.5 6.2; 5.0 11.3; 7.5 15.4; 10.0 18.3; 12.5 20.3; 15.0 21.3; 15.8 21.4; 16.2 21.3; 16.9 20.9; 17.5 20.2", "at_the_highest_stress_r2SCAN": {"space_group": "C2/c (15)", "stresses_xx_yy_zz_yz_xz_xy_GPa_tension_positive": [0.03, -0.03, 23.0, -0.01, 0.0, 0.0], "bonds_in_the_cell_with_their_lengths_unstrained_and_here_ang": ["2 Si–Si: 2.79 to 3.24", "4 Ti–Si: 2.78 to 3.15", "4 Ti–Si: 2.74 to 2.98", "2 Si–Si: 2.68 to 2.82", "4 Ti–Si: 2.55 to 2.61", "4 Ti–Si: 2.55 to 2.58", "2 Si–Si: 2.79 to 2.78", "2 Si–Si: 2.52 to 2.51", "2 Si–Si: 2.52 to 2.49", "4 Ti–Si: 2.74 to 2.70"], "structure": {"cell_ang": [[-4.213, 2.042, 4.072], [-4.213, -2.042, 1.385], [0.0, 0.0, 5.458]], "atoms_ang": ["Ti -0.062 0.000 0.000", "Ti -6.258 0.000 8.186", "Si -4.215 -0.655 4.208", "Si -4.215 0.655 6.707", "Si -2.105 0.655 3.978", "Si -2.105 -0.655 1.480"]}}, "run_times": ["r²SCAN relaxation of the crystal, in VASP (6 atoms): 535 s on 32 vCPUs (AMD EPYC).", "r²SCAN relaxations along the path, in VASP, 3 runs (6 atoms): 349 to 2,107 s each on 32 vCPUs (AMD EPYC, Intel Xeon).", "r²SCAN single point at the peak, and a trial of moments, in VASP (6 atoms): 449 s on 32 vCPUs (AMD EPYC).", "r²SCAN phonons and stiffness of the unstrained crystal, in VASP (36 atoms): 5,038 s on 32 vCPUs (AMD EPYC).", "r²SCAN phonons and stiffness of the strained crystal, in VASP (36 atoms): 12,944 s on 32 vCPUs (AMD EPYC).", "PBEsol relaxation of the crystal, in VASP (6 atoms): 117 s on 32 vCPUs (AMD EPYC).", "PBEsol relaxations along the path, in VASP, 2 runs (6 atoms): 568 to 1,288 s each on 32 vCPUs (AMD EPYC, Intel Xeon).", "RPBE relaxation of the crystal, in VASP (6 atoms): 116 s on 32 vCPUs (Intel Xeon).", "RPBE relaxations along the path, in VASP, 2 runs (6 atoms): 251 to 1,296 s each on 32 vCPUs (AMD EPYC)."]}